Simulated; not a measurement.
{"formula": "Nb5FeRu10B4", "space_group": "P4/m", "property": "Bader charges", "method": {"name": "r²SCAN, with Bader's analysis of the density", "program": "our DFT code", "known_error": "In our tests on over 100 crystals, our DFT code's and VASP's mean charges of an element differed by 0.01 e in the median, and by about 0.3 e at most, in perchlorates, where our DFT code's match a calculation with all the electrons."}, "notes": ["Sites are numbered by element in the order of the structure's list, and are given only where an element's atoms differ by 0.05 e or more.", "A Bader charge is not an oxidation state: in a salt it's usually smaller, and in an alloy it also counts how the atoms share the space.", "Our own script averages the atoms' charges, and gives any maximum of the density on a bond between two like atoms of a non-metal or metalloid to those atoms.", "Electrons between the atoms, as in an electride, count as an atom's unless the density has a maximum there.", "The remaining notes are on the crystal's structure and ground state.", "r²SCAN can give a metal moments that are too large, or that the real one lacks, and can choose the wrong order."], "values": {"mean_charges_e": {"Nb": 1.35, "Fe": 0.5, "Ru": -0.61, "B": -0.28}, "charges_of_unlike_sites_e": {"Nb1": 1.24, "Nb2": 1.37, "Ru1": -0.45, "Ru2": -0.72, "Ru3": -0.58}, "mean_basin_volumes_Å3": {"Nb": 12.7, "Fe": 10.6, "Ru": 15.7, "B": 7.2}}, "structure": {"cell": {"a": 9.312, "c": 2.997}, "sites": [["Nb", "1a", 0, 0, 0], ["Nb", "4j", 0.1791, 0.3258, 0], ["Fe", "1c", 0.5, 0.5, 0], ["Ru", "2f", 0, 0.5, 0.5], ["Ru", "4k", 0.0726, 0.7808, 0.5], ["Ru", "4k", 0.2862, 0.5693, 0.5], ["B", "4j", 0.1288, 0.6175, 0]], "relaxed_in": "r²SCAN", "starting_structure": "a guess, made by putting other elements into another crystal's structure, and relaxing or resizing it with learned potentials"}, "ground_state": {"method": "r²SCAN", "program": "our DFT code", "energy_above_hull_meV_per_atom": 0, "magnetic_order": "antiferromagnetic"}, "run_times": {"this_property": ["Our DFT code, r²SCAN single point with Bader charges (40 atoms, 176 k-points, spin-polarised): 1.8 min on 16 vCPUs (AMD EPYC)."]}}